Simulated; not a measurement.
{"property": "nucleation of a metal on a surface: a small cluster, flat against heaped", "metal": "Sb", "atoms": 4, "substrate": "bare θ-TaN(0001), ending in Ta", "series": ["Sb clusters on bare θ-TaN(0001), ending in Ta, by the number of atoms", "Clusters of 4 atoms on bare θ-TaN(0001), ending in Ta, by the metal", "Clusters of 4 Sb atoms, by the substrate"], "slab": "The slab was cut from the bulk crystal, with 7 atomic layers, and Ta outermost on both sides. The lowest 3 are held at the bulk's places. Its cell has 84 atoms. θ-TaN has the structure of WC, and isn't the usual hexagonal phase, ε. Barrier films are mostly cubic or amorphous.", "method": "Plane-wave PAW DFT, with a dipole correction, a 3×3 k-mesh and 0.15 eV of Gaussian smearing, from which the energies are extrapolated to none. PBEsol (cutoff 510 eV) chose the structures. r²SCAN+rVV10 (510 eV) and RPBE (510 eV) relaxed those again wherever they give a value, with no wider search. All are on r²SCAN+rVV10's lattice. In the DFT code each final energy had a search for lower electronic states with collinear spins, which doesn't try every magnetic order. There is no spin–orbit, zero-point or thermal term, and no vibrations were calculated. The free atom is in each method's lowest state, which needn't be the real atom's.", "search": "The learned potentials PET-MAD-S v1.6.0 and PET-OMat-S v1.0.0 (with D3) and a third one relaxed 470 random, grown and altered starts, and any that split or came within 4.3 Å of its periodic image was dropped. PBEsol at 450 eV on a 2×2 k-mesh shifted off Γ began to relax 13 of their low structures, and went on with 5, of which 3 had the full settings. A potential also chose some of the relaxations' steps, but every structure here ends on DFT's own forces (at most 0.06 eV/Å, or 0.08 in the other relaxed methods).", "definitions": "A cluster is heaped if an atom sits on top of others, or stands over 1.2 Å above one and clearly further from the slab, so an upright one counts. Any other is called flat, and can be tilted, puckered or even three-dimensional. Either may be a saddle. One under which a bond of the slab has parted counts apart, as reacted. Reactions, alloying and defects weren't searched for. But for their difference, the energies are of the lower of flat and heaped, and a positive binding is a gain.", "known_errors": "This method missed our own marks against measurements. In r²SCAN+rVV10, dimers' binding on metals had a median error of 47% (0.09 eV; always guessing the measured median gives 34%), too strong in 6 of 14, with the right sign in 10 of 11 changes over 0.1 eV. Lone atoms' binding, nearly all on metals, had a median error of 26% (0.53 eV; always guessing the measured median gives 15%), too strong in 21 of 26, with the right sign in 48 of 62 changes over 0.1 eV. Whether the flat cluster of six is the lower gave the observed wetting in 50 of 59 pairs, and wrongly said 'wets' in 9 and 'does not wet' in 0, while guessing that metals alone are wetted gets 50. No nitride, silica or passivated face was among these. A search of twice the effort from another seed, on 25 random pairs of this sort, ended over 0.1 eV lower for 8 of 129 structures and as much higher for 1 (by at most 1.2 eV, or 11% of that one's binding against free atoms). It found 6 forms that the first hadn't, and missed 3. With a denser mesh (and a metal one layer thicker) or a wider sheet, the binding per atom of 12 clusters of four against free atoms moved by at most 0.09 eV (2%). Heaped less flat moved by at most 0.11 eV (10% of its mean size), but for one case whose new search missed the lowest heap, by 2.0 eV.", "doubts": ["Some of these results are doubtful; see the notes after them."], "energies_eV": {"binding per atom, against lone adatoms": {"PBEsol": -0.11, "r²SCAN+rVV10": -0.1, "RPBE": -0.17}, "binding of the last atom, against a lone adatom": {"PBEsol": -0.09, "r²SCAN+rVV10": -0.11, "RPBE": -0.21}, "binding per atom, against free atoms": {"PBEsol": 5.19, "r²SCAN+rVV10": 5.0, "RPBE": 4.22}, "binding against two clusters, of 2 and 2 atoms": {"PBEsol": 0.32}}, "agreement_on_the_sign": {"binding per atom, against lone adatoms": "all 3 methods agree"}, "changes_of_form": ["Of the heaped structures that PBEsol followed, 1 came too near its periodic image, 1 became flat and 1 fell apart. So the one that is given may be barely stable, or a saddle."], "structures_in_PBEsol": {"surface_cell_ang": [[10.15, 0.0], [-5.07, 8.79]], "flat": {"shape": "planar", "raised_atoms": 0, "distances_between_neighbours_ang": [3.42, 3.42, 3.43], "each_atom's_nearest_in_the_slab_ang": ["Ta 2.85, Ta 2.85, Ta 2.85", "Ta 2.82, Ta 2.82, Ta 2.85", "Ta 2.81, Ta 2.82, Ta 2.85", "Ta 2.81, Ta 2.82, Ta 2.86"], "heights_over_the_clean_slab's_highest_atom_but_H_ang": [2.32, 2.24, 2.24, 2.24], "largest_move_of_a_slab_atom_but_H_ang": 0.05, "bader_charge_e": -1.7, "atoms'_Hirshfeld_moments_muB": [0.0, 0.0, 0.0, 0.0], "moment_of_the_cell_muB": 0.0, "work_function_eV": 4.92, "binding_within_the_cluster_lifted_off_and_frozen_eV": 3.27, "binding_of_that_frozen_cluster_to_the_slab_eV": 17.5, "distance_to_its_periodic_image_ang": 5.8, "atoms_from_its_middle_ang": ["Sb 0.00 0.00 0.06", "Sb 1.71 -2.96 -0.02", "Sb -3.42 0.00 -0.02", "Sb 1.72 2.96 -0.02"], "nearest_slab_atoms_ang": ["Ta 3.43 2.92 -2.25", "Ta -4.24 -1.51 -2.25", "Ta -4.24 1.51 -2.25", "Ta 0.82 -4.43 -2.25", "Ta 0.81 4.43 -2.25", "Ta 3.43 -2.92 -2.25", "Ta 0.83 -1.43 -2.26", "Ta 0.83 1.43 -2.26", "Ta -1.66 0.00 -2.26"]}, "heaped": {"shape": "planar", "raised_atoms": 2, "distances_between_neighbours_ang": [2.65, 2.78, 2.8], "each_atom's_nearest_in_the_slab_ang": ["Ta 2.72, Ta 2.72, Ta 2.99", "Ta 5.14", "Ta 2.74, Ta 2.81, Ta 2.81", "Ta 5.01"], "heights_over_the_clean_slab's_highest_atom_but_H_ang": [2.21, 4.94, 2.19, 4.92], "largest_move_of_a_slab_atom_but_H_ang": 0.11, "bader_charge_e": -0.93, "atoms'_Hirshfeld_moments_muB": [0.0, 0.0, 0.0, 0.0], "moment_of_the_cell_muB": 0.0, "work_function_eV": 4.18, "binding_within_the_cluster_lifted_off_and_frozen_eV": 7.22, "binding_of_that_frozen_cluster_to_the_slab_eV": 7.52, "distance_to_its_periodic_image_ang": 6.4, "atoms_from_its_middle_ang": ["Sb 1.85 0.02 -1.36", "Sb 1.35 -0.02 1.37", "Sb -1.90 0.02 -1.37", "Sb -1.30 -0.02 1.36"], "nearest_slab_atoms_ang": ["Ta 2.23 1.56 -3.56", "Ta 2.23 -1.53 -3.56", "Ta -0.21 0.02 -3.53", "Ta -2.88 1.53 -3.54", "Ta -2.88 -1.49 -3.54"]}}, "lone_adatom": {"binding_against_the_free_atom_eV": {"PBEsol": 5.3, "r²SCAN+rVV10": 5.1, "RPBE": 4.39}, "in_PBEsol": {"each_atom's_nearest_in_the_slab_ang": ["Ta 2.81, Ta 2.81, Ta 2.81"], "heights_over_the_clean_slab's_highest_atom_but_H_ang": [2.21], "largest_move_of_a_slab_atom_but_H_ang": 0.05, "bader_charge_e": -0.52, "atoms'_Hirshfeld_moments_muB": [0.0], "moment_of_the_cell_muB": 0.0, "work_function_eV": 5.08}}, "free_atom's_unpaired_electrons": {"PBEsol": 3.0, "r²SCAN+rVV10": 3.0, "RPBE": 3.0}, "clean_slab_in_PBEsol": {"work_function_eV": 5.13}, "other_runs": "Those of the lone adatom, the clean slab and the other references are in this pair's record of two atoms, and each smaller cluster's in its own.", "notes_on_the_results": {"doubts": ["With 4 Sb, a heaped structure that was about 2.5 eV lower on the rough settings didn't keep that form as it was relaxed further. So the heaped one that is left lies high, and the energies that would rest on it are left out.", "With 4 Sb a learned potential gave a lower structure that came too near its periodic image, such as an endless chain, so a larger cell may hold a lower and longer shape.", "The program questioned the state or energy of the flat cluster of 3 in r²SCAN+rVV10 (unconfirmed_state) and the clean slab in r²SCAN+rVV10 (lower_energy_magnetic_state, unconfirmed_state).", "The clean slab is magnetic in r²SCAN+rVV10, which may be an artefact, and the energies there include whatever of that magnetism the metal quenches."]}, "run_times": ["relaxations with a learned potential, and not DFT, 5 runs (88 atoms): 1 to 24 s each on one shared H100.", "search for a cluster's structures on the learned potential PET-MAD-S v1.6.0 (88 atoms): 774 s on 8 vCPUs (Intel Xeon).", "search for a cluster's structures on the learned potential PET-OMat-S v1.0.0 (88 atoms): 572 s on 8 vCPUs (Intel Xeon).", "PBEsol points of a first look at a cluster, in the DFT code, 6 runs (88 atoms): 69 to 152 s each on 8 vCPUs (AMD EPYC, AMD EPYC 9755, Intel Xeon).", "PBEsol points of a first look at a cluster (first steps chosen on PET-OMat-S v1.0.0, corrected to them), in the DFT code, 3 runs (88 atoms): 95 to 138 s each on 8 vCPUs (AMD EPYC, AMD EPYC 9755).", "PBEsol points of a first look at a cluster (first steps chosen on PET-MAD-S v1.6.0, corrected to them), in the DFT code, 4 runs (88 atoms): 86 to 181 s each on 8 vCPUs (AMD EPYC, AMD EPYC 9755, Intel Xeon).", "PBEsol points that relax a cluster (first steps chosen on PET-MAD-S v1.6.0, corrected to them), in the DFT code (88 atoms): 476 s on 8 vCPUs (AMD EPYC 9755).", "PBEsol points that relax a cluster (first steps chosen on PET-OMat-S v1.0.0, corrected to them), in the DFT code (88 atoms): 962 s on 8 vCPUs (Intel Xeon).", "PBEsol points that relax a cluster, with the search for lower states, in the DFT code, 3 runs (88 atoms): 850 to 1,118 s each on 16 vCPUs (AMD EPYC, Intel Xeon).", "r²SCAN+rVV10 points that relax a cluster, with the search for lower states, in the DFT code, 2 runs (88 atoms): 3,206 to 4,020 s each on 16 vCPUs (AMD EPYC, Intel Xeon).", "RPBE points that relax a cluster, with the search for lower states, in the DFT code, 2 runs (88 atoms): 793 to 937 s each on 16 vCPUs (AMD EPYC).", "PBEsol single points of a cluster lifted off its slab, with the search for lower states, in the DFT code, 2 runs (4 atoms): 44 to 79 s each on 8 vCPUs (Intel Xeon)."]}